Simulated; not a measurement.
{"formula": "Cu10Si3", "space_group": "P6_3/m", "property": "plasma frequency and Fermi velocity", "method": {"name": "r²SCAN", "program": "The DFT code and BoltzTraP2 26.3.1", "known_error": "In our tests on 28 metals, its plasma frequencies missed the measured ones by 13% in the median and were mostly too high, most of all in the magnets Fe and FeSn, at 1.7 and 2.6 times the measured."}, "notes": ["BoltzTraP2 interpolated the bands from 4351 irreducible k-points. The sums over the Fermi surface are at 300 K, without spin–orbit coupling. The plasma frequency is Drude's, unscreened. All electrons are taken to have one mean free path λ, which isn't calculated. Correlations that make electrons heavier are left out."], "caution": "The crystal's structure or ground state is in some doubt; see the notes after the results.", "values": {"plasma_frequency_eV": 5.93, "rms_fermi_velocity_1e5_m_per_s": 8.95, "resistivity_times_mean_free_path_1e-16_ohm_m2": 12.9, "lowest_plasma_frequency_eV": 5.93, "highest_plasma_frequency_eV": 5.94, "resistivity_times_mean_free_path_along_best_axis_1e-16_ohm_m2": 12.3, "resistivity_times_mean_free_path_along_worst_axis_1e-16_ohm_m2": 13.3}, "structure": {"cell": {"a": 6.987, "c": 7.306}, "sites": [["Cu", "2b", 0, 0, 0], ["Cu", "2c", "1/3", "2/3", 0.25], ["Cu", "4f", "1/3", "2/3", 0.5895], ["Cu", "12i", 0.0247, 0.3472, 0.0821], ["Si", "6h", 0.3266, 0.3113, 0.25]], "relaxed_in": "r²SCAN", "starting_structure": "a guess, made by putting other elements into another crystal's structure, and relaxing or resizing it with learned potentials"}, "ground_state": {"method": "r²SCAN", "program": "dft", "energy_above_hull_meV_per_atom": 81, "magnetic_order": "none"}, "notes_on_the_results": {"notes": ["The plasma frequency is 5.94 eV in the ab plane and 5.93 along c, with a root mean square of 5.93. On their own k-mesh, these sums have 0.20 states per eV and atom at the Fermi level.", "The resistivity times λ is 13.3 × 10⁻¹⁶ Ω m² in the ab plane and 12.3 along c, with a harmonic mean of 12.9.", "The remaining notes are on the crystal's structure and ground state.", "Another structure of this formula, one built by analogy with a form of Cu₁₀Sn₃, in space group P6_3, lies 50 meV per atom below the crystal."]}, "run_times": {"this_property": ["r²SCAN single point with band energies, 25 runs (26 atoms, 6×6×6 k-mesh): from 20 s (bands at 36 k-points) to 2.2 min (bands at 320 k-points) on 16 vCPUs (AMD EPYC), summing to 30 min.", "BoltzTraP2, band interpolation and Boltzmann transport, 5 runs (26 atoms, 6 bands): from 7 s (36 irreducible k-points) to 18 s (1,482 irreducible k-points) on 4 vCPUs (Intel Xeon), summing to 50 s.", "BoltzTraP2, band interpolation and Boltzmann transport (26 atoms, 6 bands, 4,351 irreducible k-points): 75 s on 32 vCPUs (Intel Xeon).", "Together these used 8.8 vCPU-hours."]}}